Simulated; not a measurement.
{"formula": "La2Ni3Sb4", "space_group": "P-4m2", "property": "Bader charges", "method": {"name": "r²SCAN, with Bader's analysis of the density", "program": "our DFT code", "known_error": "In our tests on over 100 crystals, our DFT code's and VASP's mean charges of an element differed by 0.01 e in the median, and by about 0.3 e at most, in perchlorates, where our DFT code's match a calculation with all the electrons."}, "notes": ["Sites are numbered by element in the order of the structure's list, and are given only where an element's atoms differ by 0.05 e or more.", "A Bader charge is not an oxidation state: in a salt it's usually smaller, and in an alloy it also counts how the atoms share the space.", "Our own script averages the atoms' charges, and gives any maximum of the density on a bond between two like atoms of a non-metal or metalloid to those atoms.", "Electrons between the atoms, as in an electride, count as an atom's unless the density has a maximum there.", "The values leave out spin–orbit coupling."], "values": {"mean_charges_e": {"La": 1.53, "Ni": -0.36, "Sb": -0.5}, "charges_of_unlike_sites_e": {"Ni1": -0.32, "Ni2": -0.31, "Ni3": -0.45, "Sb1": -0.59, "Sb2": -0.4}, "mean_basin_volumes_Å3": {"La": 23.1, "Ni": 15.3, "Sb": 27.6}}, "structure": {"cell": {"a": 4.397, "c": 10.47}, "sites": [["La", "2g", 0, 0.5, 0.2565], ["Ni", "1a", 0, 0, 0], ["Ni", "1b", 0.5, 0.5, 0], ["Ni", "1c", 0.5, 0.5, 0.5], ["Sb", "2g", 0, 0.5, 0.607], ["Sb", "2g", 0, 0.5, 0.8868]], "relaxed_in": "r²SCAN", "starting_structure": "a guess, made by putting other elements into a known structure and scaling its cell"}, "ground_state": {"method": "r²SCAN", "program": "our DFT code", "energy_above_hull_meV_per_atom": 36, "magnetic_order": "none"}, "run_times": {"this_property": ["Our DFT code, r²SCAN single point with Bader charges (9 atoms, 432 k-points): 48 s on 4 vCPUs (AMD EPYC)."]}}